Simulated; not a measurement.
{"formula": "NbS2I2", "space_group": "P-1", "property": "effective masses", "method": {"name": "r²SCAN+rVV10 without spin–orbit coupling or phonons, as the bare bands' conductivity masses, averaged over each edge's carriers at 300 K", "program": "The DFT code and BoltzTraP2 26.3.1", "known_error": "In our tests against HSE06 with spin–orbit coupling, r²SCAN's mean masses were 8% off for the electrons of 12 semiconductors and 13% off for the holes of nine, which were mostly too light."}, "notes": ["A carrier's mass is the harmonic mean over directions.", "The distance to the next band is the least at one k-point, among the states within 0.1 eV of the edge.", "Spin–orbit coupling on its heavy atoms can change the masses markedly.", "Coordinates of k are in the reciprocal axes of the conventional cell.", "The remaining notes are on the crystal's structure and ground state.", "The gap in r²SCAN+rVV10 is typically 20 to 30% too narrow, by our tests."], "structure": {"cell": {"a": 6.839, "b": 6.856, "c": 7.876, "alpha": 88.9, "beta": 115.73, "gamma": 117.23}, "sites": [["Nb", "2i", 0.123, 0.3796, 0.0012], ["S", "2i", 0.1539, 0.551, 0.2948], ["S", "2i", 0.18, 0.7248, 0.8744], ["I", "2i", 0.2718, 0.0803, 0.2394], ["I", "2i", 0.3306, 0.3129, 0.7593]], "relaxed_in": "r²SCAN+rVV10", "starting_structure": "a guess, made by putting other elements into another crystal's structure, and relaxing or resizing it with learned potentials"}, "values": {"electron_mass_mₑ": 1.3, "electron_masses_by_direction_mₑ": {"at 4° from [110]": 0.72, "at 3° from [1−10]": 1.1, "at 3° from the normal to the ab plane": 11}, "electron_mass_within_layers_mₑ": 0.88, "electron_density_of_states_mass_mₑ": 2.1, "effective_density_of_conduction_states_at_300_K_per_cm3": 7.5e+19, "conduction_bottom_at": "zone-boundary point k = (−0.5, 0.5, 0.5)", "distance_to_the_next_conduction_band_eV": 0.46, "hole_mass_mₑ": 2.2, "hole_masses_by_direction_mₑ": {"at 9° from c": 1.3, "at 14° from [1−11]": 2.3, "at 23° from [110]": 5.0}, "hole_mass_within_layers_mₑ": 2.6, "hole_density_of_states_mass_mₑ": 3.4, "effective_density_of_valence_states_at_300_K_per_cm3": 1.6e+20, "valence_top_at": "near k = (−0.28, 0.26, 0.49)", "distance_to_the_next_valence_band_eV": 0.51}, "ground_state": {"method": "r²SCAN+rVV10", "program": "dft", "energy_above_hull_meV_per_atom": 0, "magnetic_order": "none"}, "run_times": {"this_property": ["r²SCAN+rVV10 single point with band energies, 5 runs (10 atoms, 48 k-points): from 10 s (bands at 92 k-points) to 18 s (bands at 320 k-points) on 16 vCPUs (Intel Xeon), summing to 69 s.", "r²SCAN+rVV10 single point with band energies (10 atoms, 48 k-points, bands at 2 k-points): 19 s on 4 vCPUs (Intel Xeon).", "BoltzTraP2, band interpolation and Boltzmann transport (10 atoms, 4 bands, 605 irreducible k-points): 7 s on 4 vCPUs (Intel Xeon).", "Together these used 20 vCPU-minutes."]}}